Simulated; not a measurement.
{"reaction": "SnH(CH3)3 + H2 → SnH2(CH3)2 + CH4", "what": "Hydrogenolysis in the gas: one H of H2 takes the place of CH3 on Sn, and that leaves with the other.", "about": "One reaction of two uncharged molecules in the gas. The first is a precursor for atomic layer or chemical vapour deposition, a fragment of one or the product of its earlier exchanges, and the other a co-reactant, etchant, by-product or radical that it may meet. Such reactions run where doses overlap, and are only analogues of those on a surface. The reaction was listed by rule, so the same pair may react faster in another way, and its molecules may never have been made. Each is taken as a monomer, though some, such as BH3 and many of Al's, dimerise. Formulas show which atoms are joined, and no multiple bonds.", "method": {"program": "PySCF 2.15.1, in Gaussian basis sets with density fitting. Elements beyond Kr have scalar-relativistic core potentials, and lighter ones no relativity.", "search": "The learned potential OrbMol-v2 searched each molecule's shapes, conformers and spins. It sought the path from random guesses with the bonds half made, and by drawing the free molecules together, and followed each saddle down on both sides. Isomers of one complex are taken to interconvert freely.", "structures": "The lowest few forms of each molecule and the lowest path's saddles were relaxed in ωB97X-D3(BJ), in def2-TZVP with def2-SVP on C and H. So were that path's intermediates, and the reactants' complex and the deepest one where the potential binds them by over 34 kJ/mol, in one whole spin. That functional also gave the harmonic vibrations (by finite differences), the dipoles, the Mayer bond orders and the Hirshfeld charges, whose free atoms are spherical, spin-restricted Hartree–Fock ones.", "energies": "Single points on those structures in def2-TZVPD, with no counterpoise correction. ωB97M-V is the main method, and each molecule has the spin that is lowest in it. Open shells are unrestricted, and so is a singlet saddle, pair's complex or molecule with a partly filled d shell, where ωB97X-D3(BJ) finds that lower. Those states were tested for stability only in that functional, from which the others start. The d⁰ molecules of Cr, Ru and Os were tested too, unless a doubt says otherwise, but are taken as open shells only where all four functionals prefer that by 8 kJ/mol or more, since exact exchange favours it. Other singlet molecules are restricted and untested. r²SCAN has no exact exchange, and usually puts barriers too low. Spin–orbit coupling is left out, but for the levels of free O, OH and halogen atoms, which are from separate first-order PBE0 runs in our DFT code.", "CCSD(T)": "On restricted Hartree–Fock orbitals with a frozen core, in def2-TZVPP, plus MP2's change on going to def2-QZVPP. It isn't extrapolated to a complete basis. Transition metals' outer s and p shells, and the d shells of Ga to Br and In to I, are correlated in these valence bases with no counterpoise correction, which overbinds their saddles and complexes (by up to 26 kJ/mol, or 39%, in a few tests in MP2).", "thermal_terms": "Ideal gases at 1 bar, of rigid rotors with unscaled harmonic vibrations, each in one conformer. The entropy of modes under about 100 cm⁻¹ is damped by Grimme's formula. All the methods share these terms.", "rates": "Transition-state theory from the free reactants over each saddle, with Eckart's tunnelling. That is in series with their meeting, as hard spheres 5 Å across, and with the products' parting, by detailed balance with such a meeting (or for a single product, with its falling apart at kT/h). They're forward rates, in the limit of high pressure, with any complex in a steady state. An error of 10 kJ/mol changes one eightfold at 300 °C. The shared entropies' error can be tenfold too, and isn't in the spread."}, "known_errors": ["Against measurements on small molecules, ωB97M-V missed three of our five marks. Its reaction enthalpies are off by 7 kJ/mol on average (8%) in 27 cases with no transition metal, which passed, and by 20 (24%) in 14 with one, which missed. Its 16 rates of abstraction are off threefold on average, which passed. Its 12 other rates are off twentyfold, and their changes between like cases by 106%, which missed. The worst are its only two of transition metals: Ti(NMe2)4 with NH3 is ten million times too slow, for no known reason, and Fe(CO)4 with H2, which changes spin, 20,000 times too fast. Its 20 activation energies are off by 7 kJ/mol (42%), which missed. In that order CCSD(T), which lacks that Ti case, is off by 6%, 16%, elevenfold, eightfold and 21%. Four more cases have no calculated rate. Nearly all the rates are of silanes and germanes, and none is of Mo, W, Ru, Rh or Ir, nor of an exchange between centres, a silylation, an addition to an oxo or a transfer of O.", "In 47 random cases with a rate, most of them small, a separate search from other random starts gave one over ten times higher in 1 (2%), by 300,000 times, and over ten times lower in 2.", "DFT refines only the potential's lowest saddle for a stage, unless that fails. "], "molecules": {"SnH(CH3)3": {"spin": "singlet", "reacting_bonds": ["Sn–C 2.13 Å, order 1.03"], "charges_e": ["Sn +0.47"], "dipole_D": 0.63, "symmetry_number": 3}, "H2": {"spin": "singlet", "reacting_bonds": ["H–H 0.76 Å, order 1.00"], "dipole_D": 0.0, "symmetry_number": 2}, "SnH2(CH3)2": {"spin": "singlet", "reacting_bonds": ["Sn–H 1.71 Å, order 0.94"], "charges_e": ["Sn +0.43"], "dipole_D": 0.81, "symmetry_number": 2}, "CH4": {"spin": "singlet", "reacting_bonds": ["H–C 1.10 Å, order 1.00"], "dipole_D": 0.0, "symmetry_number": 12}}, "reaction_enthalpy_at_298_K_kJ_mol": {"ωB97M-V": -34.2, "PW6B95-D3(BJ)": -35.8, "PBE0-D3(BJ)": -35.2, "r²SCAN-D4": -33.4, "CCSD(T)": -28.2, "range": "7.6 kJ/mol, 23% of their mean size", "signs": "agree"}, "of_which_zero_point_kJ_mol": 14.4, "reaction_entropy_at_298_K_J_mol_K": 16.3, "ωB97M-V_reaction_free_energy_at_1_bar_kJ_mol": {"100 °C": -40.4, "200 °C": -41.9, "300 °C": -43.1, "400 °C": -43.9}, "paths": [{"whole_spin": "singlet", "tries": 128, "path": "The lowest found. A lower one may exist.", "stages": [{"saddle_between": "the reactants' complex and the products' complex, by descents on the potential, whose saddle is like this one", "imaginary_mode_cm-1": "1871i", "enthalpy_over_the_free_reactants_at_298_K_kJ_mol": {"ωB97M-V": 271.9, "PW6B95-D3(BJ)": 266.3, "PBE0-D3(BJ)": 253.3, "r²SCAN-D4": 251.0, "CCSD(T)": 277.7, "range": "26.7 kJ/mol, 10% of their mean size", "signs": "agree"}, "of_which_zero_point_kJ_mol": 6.5, "entropy_at_298_K_J_mol_K": -115.7, "parting": ["Sn–C 2.44 Å, order 0.47", "H–H 1.15 Å, order 0.38"], "forming": ["Sn–H 2.11 Å, order 0.36", "H–C 1.39 Å, order 0.39"], "other_bonds_between_the_two": ["Sn–H 1.94 Å, order 0.25"], "charge_on_the_first_reactants_atoms_e": 0.13, "structure_Å": "Sn 0.00 0.00 0.00; C -0.16 0.26 2.42; H -0.83 -0.60 2.58; H 0.54 0.31 3.27; H -0.75 1.19 2.40; C 0.45 -1.97 -0.64; H 0.45 -2.63 0.24; H -0.30 -2.32 -1.36; H 1.45 -2.00 -1.09; C 0.62 1.76 -1.01; H -0.11 2.04 -1.78; H 1.61 1.61 -1.46; H 0.69 2.57 -0.27; H -1.74 0.09 0.10; H 0.99 0.12 1.66; H 1.89 0.01 0.95"}]}], "rates": {"°C": [100, 200, 300, 400], "log10_rate_constant_cm3_per_molecule_and_s": {"ωB97M-V": [-48.4, -41.5, -36.5, -32.9], "PW6B95-D3(BJ)": [-47.6, -40.9, -36.0, -32.4], "PBE0-D3(BJ)": [-45.8, -39.4, -34.8, -31.4], "r²SCAN-D4": [-45.5, -39.2, -34.6, -31.3], "CCSD(T)": [-49.2, -42.1, -37.0, -33.3], "range": [3.7, 2.9, 2.4, 2.0]}, "ωB97M-V_log10_chance_per_collision": [-39.6, -32.7, -27.8, -24.2], "ωB97M-V_limited_at_300_°C_by": "a saddle", "ωB97M-V_tunnelling_factor_at_the_highest_saddle": [140.0, 7.0, 3.1, 2.2]}, "run_times": ["search over shapes, conformers and spins, with the learned potential OrbMol-v2, 4 runs (2 to 14 atoms): 9 to 28 s each on 4 vCPUs (AMD EPYC, Intel Xeon).", "ωB97X-D3(BJ) relaxations and vibrations, and single points in four functionals, in PySCF, 4 runs (2 to 14 atoms): 8 to 308 s each on 4 vCPUs (AMD EPYC).", "search for a reaction's path, with the learned potential OrbMol-v2, 2 runs (16 atoms): 332 to 446 s each on 16 vCPUs (AMD EPYC).", "ωB97X-D3(BJ) saddle search and vibrations, and single points in four functionals, in PySCF (16 atoms): 462 s on 4 vCPUs (AMD EPYC).", "CCSD(T) in a triple-zeta basis, and MP2 in that and a quadruple-zeta one, in PySCF, 2 runs (14 to 16 atoms): 773 to 795 s each on 16 vCPUs (AMD EPYC).", "CCSD(T) in a triple-zeta basis, and MP2 in that and a quadruple-zeta one, in PySCF, 2 runs (2 to 5 atoms): 4 to 7 s each on 4 vCPUs (AMD EPYC).", "CCSD(T) in a triple-zeta basis, and MP2 in that and a quadruple-zeta one, in PySCF (11 atoms): 235 s on 8 vCPUs (AMD EPYC)."]}